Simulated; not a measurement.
{"film": "amorphous InGaZnO₄ of low density (5.24 g/cm³)", "defect": "an added H₂ molecule", "series": "H₂ molecules in amorphous InGaZnO₄ of low density (5.24 g/cm³), from site to site", "method": "Plane-wave PAW DFT in our DFT code, at the one k-point (¼, ¼, ¼) and at the film's own fixed lattice. r²SCAN found the structures, with the middle of a smooth cutoff at 330 eV in the searches and then at 540 eV. HSE06, DD-PBE0 and HISS are single points at those structures, at 510 eV. DD-PBE0 has 1/ε∞ = 0.307 of exact exchange, by the film's calculated ε∞, and HISS is a double range-separated hybrid. An even number of electrons was relaxed without spin, and then tested for a lower magnetic state in r²SCAN, but in the hybrids only at saddles with a narrow gap. \"HSE06, relaxed\" is no single point, but has each structure converged again in HSE06. At each charge DFT relaxed starting structures about the site, and for a full shell that stayed there a learned potential proposed more. The lowest form at the site was taken, which needn't be the lowest in the cell. Where hops were searched, it then settled, step by step, into any lower minimum that it reaches with its electrons kept, either over less than 0.2 eV or, if that minimum is no hop away, by a way no higher than its lowest hop. Values are for the settled form unless they say otherwise. Only intact H₂ was searched, and a split pair may lie lower. Its turning is treated as a harmonic vibration, which is crude in a wide void. A hop moves an O or H by over 1.5 Å to another site, or changes what an H is bonded to. It keeps any trapped electrons at every minimum and saddle on its way, and in r²SCAN has a barrier back of at least 0.15 eV. Its barrier is r²SCAN's highest saddle over the start, with no zero-point energy or correction for images. Where it has several, those within 0.1 eV of that one were tested too, and some lower ones, as where its prefactor is large. Its rate adds the waiting time over any of them that lengthens the wait by a quarter or more in some method. An untested one may still be the slowest. A rate is along that one way, and counts no time in any minimum but the start. A hop's end may fall further. A single hop may be undone, so these aren't the activation energies of diffusion. Climbing-image nudged elastic bands (NEBs) ran towards the likeliest neighbouring minima. A saddle was sought at each hump, and any that converged was relaxed down both sides, until saddles, or NEBs with no hump, joined the two ends, or a few rounds had run. The lowest hops found are given, with each sort of end in turn. Rates are from harmonic transition-state theory with quantum modes and no thermal expansion, times Skodje and Truhlar's tunnelling factor for a parabolic barrier. A prefactor is one saddle's rate divided by exp(−barrier/kT), so it includes the zero-point energy, which the barrier leaves out. Every method's rate has r²SCAN's prefactor, in which any other mode within 15 cm⁻¹ of zero counts as 15. The modes are the whole cell's, at the lower cutoff. Structures and charges are r²SCAN's. In, Ga and Zn count as bonded to O within 2.65, 2.35 and 2.5 Å, and to H within 2.45, 2.2 and 2.25. A bond to O is broken or made if it passes that by 0.15 Å on both sides. Coordinates are in Å from the O, the vacant site, the H or the middle of two H.", "film's_making": "The film is modelled by 8 cubic, periodic and stoichiometric cells of 168 atoms, with no surface and no hydrogen of their own. A learned potential cooled each from a melt, at 10 K/ps from 1,900 to 700 K, in a swollen box that it then released, which left it less dense, with wider voids. r²SCAN relaxed the cells to zero pressure, though a cube keeps a shear stress of about 1 GPa, and aged them: it put a vacancy (neutral, and +2) or a proton at each O, or a hydride beside each metal atom, relaxed, undid that and relaxed again, and kept any form that was over 0.04 eV lower with no O–O or metal–metal bond. A wider search can still find lower ones. A sputtered or ALD film isn't made so, and its structure may differ.", "known_errors": "At 34 sites r²SCAN's search was repeated with twice the effort and another seed. Of their 50 lowest barriers, 37 stayed within 0.05 eV. The rest moved by a median of 24%, and three several-fold, mostly as the defect began in another form. At the full cutoff and with opposite finite differences, 12 hops' r²SCAN prefactors moved by 0.08 of a decade (root mean square; 20%), but the harmonic approximation itself wasn't tested. Converged again in cells eight times as large, in r²SCAN at the lower cutoff, 61 barriers moved by 0.10 eV (root mean square; 12% of their mean), and most where the defect rearranges the film widely. Nine more had saddles whose filled level lay over r²SCAN's conduction edge or within 0.3 eV of it, and at least four of those ionised. Even with their electrons kept at the defect, the nine fell by 25% on average (17% in HSE06 at those structures), and two by over 75%. At the same structures, 31 r²SCAN barriers differed in VASP by 0.05 eV (root mean square; 6%). Against the RPA at the same structures, 36 barriers of defects with H were on average 12% lower in r²SCAN, and 7 to 8% in HSE06 and DD-PBE0, while HISS's scattered by 12%. For 24 of bare vacancies, the root mean square difference was 5% in HSE06 and DD-PBE0, 10% in r²SCAN and 14% in HISS.", "lab_check": "We found no measured barrier or rate that is known to be this defect's, so these values are unchecked. Models of films' anneals and transistors' drift that were built on like calculations have missed their tests against measurements.", "cell": {"atoms": "In24 Ga24 Zn24 O96", "side_Å": 13.19, "film's_density_g/cm³": 5.24}, "site": "cell 5, site 79, an O that was chosen beside its cell's widest void", "charges": [{"charge": "0", "start": {"hydrogen_is": "H₂", "hydrogen": [{"nearest_O_Å": 2.574, "other_H_Å": 0.756, "Bader_charge_e": -0.01}, {"nearest_O_Å": 2.778, "other_H_Å": 0.756, "Bader_charge_e": 0.02}]}, "search": "33 relaxations at neighbouring places, 34 NEBs and 45 saddles", "hops": [{"hop": "from H₂ to one H on metal and a hydroxyl", "saddles_on_the_way": 1, "H_moves_Å": [1.76, 0.68], "film's_change": {"furthest_move": "Zn by 0.52 Å", "move_over_0.5_Å": "1 Zn", "bonds_made": "1 Zn–O"}, "saddle": {"its_unstable_mode_moves_most": "H", "hydrogen": [{"nearest_O_Å": 1.379, "next_O_Å": 2.43, "between_those_O_Å": 2.77, "nearest_O's_metals": "Ga at 1.89 Å (4 O), Zn at 2.09 Å (4 O), In at 2.18 Å (5 O)", "its_metals": "Zn at 2.11 Å (3 O)", "other_H_Å": 0.926, "Bader_charge_e": 0.36}, {"nearest_O_Å": 2.3, "its_metals": "Zn at 1.75 Å (3 O)", "other_H_Å": 0.926, "Bader_charge_e": -0.34}], "atoms_within_3.5_Å_of_the_moving_H_xyz": "H 0.00 0.00 0.00; H 0.55 -0.51 -0.54; O -0.68 0.90 0.79; Zn 1.31 -1.51 0.68; O -0.31 -1.69 1.72; Zn 0.77 0.77 2.28; Ga -0.69 2.42 -0.34; Zn -1.66 -2.19 0.32; O -2.75 -0.89 -0.69; O -1.60 1.88 -1.87; O 2.25 -0.55 2.11; O 1.01 2.86 -1.04; In -2.59 0.65 1.84; O 1.33 2.55 1.76; Ga 2.32 2.58 0.26", "imaginary_wavenumber_cm⁻¹": 672}, "end": {"hydrogen_is": "one H on metal and a hydroxyl", "hydrogen": [{"nearest_O_Å": 0.973, "next_O_Å": 2.31, "between_those_O_Å": 2.63, "nearest_O's_metals": "Ga at 1.90 Å (4 O), In at 2.22 Å (5 O), Zn at 2.35 Å (5 O)", "other_H_Å": 1.998, "Bader_charge_e": 0.59}, {"nearest_O_Å": 2.772, "its_metals": "Zn at 1.58 Å (3 O)", "other_H_Å": 1.998, "Bader_charge_e": -0.4}]}, "end_over_the_start_eV": {"r²SCAN": -0.22, "HSE06": -0.25, "DD-PBE0": -0.27, "HISS": -0.24, "HSE06, relaxed": -0.26}, "barrier_eV": {"r²SCAN": 0.29, "HSE06": 0.31, "DD-PBE0": 0.33, "HISS": 0.37, "HSE06, relaxed": 0.31}, "barrier's_range_across_methods": {"eV": 0.08, "percent_of_their_mean": 25}, "repeats": [{"method": "Exact exchange with RPA correlation in our DFT code, on r²SCAN's orbitals, with a screening cutoff of 200 eV and at the same k-point and structures. The program warns of so coarse a mesh, but in one InGaZnO₄ cell a 2×2×2 one moved a level and two barriers by under 0.01 eV (about 1% of a barrier).", "barrier_eV": 0.49}], "zero-point_change_eV": 0.01, "rates": {"100 °C": {"prefactor_THz": 0.95, "log10_of_the_rate_per_second": {"r²SCAN": 8.1, "HSE06": 7.7, "DD-PBE0": 7.6, "HISS": 7.0, "HSE06, relaxed": 7.7}, "range_in_decades": 1.1, "H's_rate_over_D's": 2.0}, "250 °C": {"prefactor_THz": 0.61, "log10_of_the_rate_per_second": {"r²SCAN": 9.0, "HSE06": 8.8, "DD-PBE0": 8.6, "HISS": 8.2, "HSE06, relaxed": 8.8}, "range_in_decades": 0.8, "H's_rate_over_D's": 2.0}, "400 °C": {"prefactor_THz": 0.45, "log10_of_the_rate_per_second": {"r²SCAN": 9.5, "HSE06": 9.3, "DD-PBE0": 9.2, "HISS": 8.9, "HSE06, relaxed": 9.3}, "range_in_decades": 0.6, "H's_rate_over_D's": 1.9}}}, {"hop": "from H₂ to one H on metal and a hydroxyl", "saddles_on_the_way": 1, "H_moves_Å": [0.83, 1.72], "film's_change": {"furthest_move": "Zn by 0.43 Å", "bonds_made": "1 In–O"}, "saddle": {"its_unstable_mode_moves_most": "H", "hydrogen": [{"nearest_O_Å": 2.273, "its_metals": "Zn at 1.69 Å (3 O)", "other_H_Å": 0.954, "Bader_charge_e": -0.35}, {"nearest_O_Å": 1.319, "next_O_Å": 2.75, "between_those_O_Å": 3.01, "nearest_O's_metals": "Ga at 1.88 Å (4 O), Zn at 2.05 Å (4 O), In at 2.14 Å (6 O)", "its_metals": "Zn at 2.15 Å (3 O)", "other_H_Å": 0.954, "Bader_charge_e": 0.39}], "atoms_within_3.5_Å_of_the_moving_H_xyz": "H 0.00 0.00 0.00; H -0.71 -0.61 -0.18; O 0.96 0.88 0.25; Zn -0.80 -1.62 1.17; Zn 1.76 -0.11 1.86; Ga 0.06 2.45 0.76; O 0.06 -0.66 2.67; O 0.17 0.80 -2.65; In 2.12 0.98 -1.54; O -1.25 2.68 -0.53; O 2.45 -1.10 -1.61; Zn -1.54 0.59 2.73; O -0.86 2.37 2.27; O -0.30 -3.37 0.52; O -3.04 0.82 1.44", "imaginary_wavenumber_cm⁻¹": 683}, "end": {"hydrogen_is": "one H on metal and a hydroxyl", "hydrogen": [{"nearest_O_Å": 2.436, "its_metals": "Zn at 1.58 Å (3 O)", "other_H_Å": 1.419, "Bader_charge_e": -0.41}, {"nearest_O_Å": 1.021, "next_O_Å": 2.67, "between_those_O_Å": 2.97, "nearest_O's_metals": "Ga at 1.93 Å (4 O), Zn at 2.13 Å (4 O), In at 2.19 Å (6 O)", "other_H_Å": 1.419, "Bader_charge_e": 0.58}]}, "end_over_the_start_eV": {"r²SCAN": 0.15, "HSE06": 0.17, "DD-PBE0": 0.19, "HISS": 0.24, "HSE06, relaxed": 0.16}, "barrier_eV": {"r²SCAN": 0.31, "HSE06": 0.36, "DD-PBE0": 0.39, "HISS": 0.46, "HSE06, relaxed": 0.36}, "barrier's_range_across_methods": {"eV": 0.16, "percent_of_their_mean": 42}, "zero-point_change_eV": -0.01, "rates": {"100 °C": {"prefactor_THz": 2.1, "log10_of_the_rate_per_second": {"r²SCAN": 8.2, "HSE06": 7.5, "DD-PBE0": 7.0, "HISS": 6.1, "HSE06, relaxed": 7.5}, "range_in_decades": 2.1, "H's_rate_over_D's": 2.1}, "250 °C": {"prefactor_THz": 1.2, "log10_of_the_rate_per_second": {"r²SCAN": 9.1, "HSE06": 8.7, "DD-PBE0": 8.3, "HISS": 7.6, "HSE06, relaxed": 8.7}, "range_in_decades": 1.5, "H's_rate_over_D's": 2.0}, "400 °C": {"prefactor_THz": 0.87, "log10_of_the_rate_per_second": {"r²SCAN": 9.6, "HSE06": 9.3, "DD-PBE0": 9.0, "HISS": 8.5, "HSE06, relaxed": 9.3}, "range_in_decades": 1.2, "H's_rate_over_D's": 1.9}}}, {"hop": "H₂ moves to another place", "saddles_on_the_way": 1, "H_moves_Å": [6.0, 6.52], "film's_change": {"furthest_move": "O by 0.13 Å"}, "saddle": {"its_unstable_mode_moves_most": "H", "hydrogen": [{"nearest_O_Å": 1.642, "its_metals": "Zn at 1.90 Å (3 O), Zn at 2.17 Å (3 O)", "other_H_Å": 0.775, "Bader_charge_e": 0.09}, {"nearest_O_Å": 1.961, "its_metals": "Zn at 1.85 Å (3 O)", "other_H_Å": 0.775, "Bader_charge_e": -0.09}], "atoms_within_3.5_Å_of_the_moving_H_xyz": "H 0.00 0.00 0.00; H -0.05 0.61 0.47; Zn -1.65 0.62 -0.55; O -0.92 -1.04 -1.38; O 2.22 -0.36 -0.41; O 0.41 1.73 1.58; Zn 2.04 1.18 0.67; O -2.32 0.25 1.22; In 1.23 -1.44 -1.98; Zn -1.53 -1.31 2.05; Ga -0.26 1.25 3.18; Zn 0.43 -3.41 0.21", "imaginary_wavenumber_cm⁻¹": 409}, "end": {"hydrogen_is": "H₂", "hydrogen": [{"nearest_O_Å": 2.285, "other_H_Å": 0.747, "Bader_charge_e": -0.02}, {"nearest_O_Å": 2.5, "other_H_Å": 0.747, "Bader_charge_e": 0.02}]}, "end_over_the_start_eV": {"r²SCAN": 0.26, "HSE06": 0.26, "DD-PBE0": 0.25, "HISS": 0.23, "HSE06, relaxed": 0.26}, "barrier_eV": {"r²SCAN": 1.96, "HSE06": 1.95, "DD-PBE0": 1.91, "HISS": 1.88, "HSE06, relaxed": 1.95}, "barrier's_range_across_methods": {"eV": 0.08, "percent_of_their_mean": 4}, "zero-point_change_eV": 0.14, "rates": {"100 °C": {"prefactor_THz": 0.01, "log10_of_the_rate_per_second": {"r²SCAN": -16.5, "HSE06": -16.3, "DD-PBE0": -15.9, "HISS": -15.4, "HSE06, relaxed": -16.3}, "range_in_decades": 1.1, "H's_rate_over_D's": 0.9}, "250 °C": {"prefactor_THz": 0.019, "log10_of_the_rate_per_second": {"r²SCAN": -8.6, "HSE06": -8.5, "DD-PBE0": -8.2, "HISS": -7.9, "HSE06, relaxed": -8.5}, "range_in_decades": 0.8, "H's_rate_over_D's": 1.2}, "400 °C": {"prefactor_THz": 0.025, "log10_of_the_rate_per_second": {"r²SCAN": -4.3, "HSE06": -4.2, "DD-PBE0": -3.9, "HISS": -3.7, "HSE06, relaxed": -4.2}, "range_in_decades": 0.6, "H's_rate_over_D's": 1.3}}}]}], "note_on_the_runs": "A run of rough relaxations has up to four, with the time of all and the steps of the longest.", "run_times": ["rough r²SCAN relaxations of a search, in our DFT code, 9 runs (170 atoms): 108 to 661 s each on 8 vCPUs (AMD EPYC).", "rough r²SCAN bands, with their saddles and descents, in our DFT code, 34 runs (170 atoms): 273 to 2,188 s each on 8 vCPUs (AMD EPYC).", "r²SCAN saddle search and single point, in our DFT code, 3 runs (170 atoms): 335 to 350 s each on 8 vCPUs (AMD EPYC).", "single points in HSE06, DD-PBE0, HISS, with the search for lower states, in our DFT code, 6 runs (170 atoms): 40 to 61 s each on one H200.", "HSE06 saddle search and single point, in our DFT code, 3 runs (170 atoms): 30 to 34 s each on one H200.", "r²SCAN relaxation and single point, in our DFT code, 3 runs (170 atoms): 172 to 249 s each on 8 vCPUs (AMD EPYC).", "HSE06 relaxation and single point, in our DFT code, 3 runs (170 atoms): 31 to 32 s each on one H200.", "the whole cell's rough r²SCAN force constants, by finite differences, in our DFT code, 4 runs (170 atoms): 177 to 208 s each on one H200.", "single point with r²SCAN, then the RPA, in our DFT code, 2 runs (170 atoms): 95 to 105 s each on one H200."]}